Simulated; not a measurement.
{"material": "F-43m ScAuSn(100) on P4/nmm CaHI(001)", "family": "junctions of semiconductors and insulators", "design": {"substrate": "CaHI", "film": "ScAuSn", "fit": 1}, "method": "One abrupt interface between two stoichiometric slabs in vacuum, at 0 K, with the film strained to the substrate. Indices are on the axes of each space group's standard setting. Each crystal was relaxed beforehand in r²SCAN+rVV10 in VASP. The learned potential PET-MAD ranked its faces and endings, and with D3 chose the arrangement, and but for magnetic metals and some other magnets set the film's thinning and inner displacements and each slab's far face, which DFT holds as they are. r²SCAN+rVV10 in our DFT code (PAW, 480 eV, dipole correction) relaxed up to 6 Å on each side of the interface, and the same atoms of each slab alone, for up to three pairs of endings. The values are those of the pair with the highest work of separation less the cost of its two cuts, which is the potential's less what the bare slabs gain in DFT. Band edges are those of the unstrained bulk crystals in HSE06, plus any spin–orbit shift from r²SCAN in VASP, lined up by the atoms' potentials in each slab's middle, and followed to the interface along any field there.", "check_against_measurements": {"summary": "The valence offsets were compared with published measurements on 103 pairs, whatever face was measured, and the conduction offsets on 40, many of them derived from measured gaps. They were 0.91 and 0.93 eV off (root mean square). Half of the valence offsets were within 0.38 eV, but 19 missed by over 1 eV, and the worst by 3.9 eV. Sorted afterwards, those with a face that is said to be made neutral by a partly filled plane, or with a warning of a field, did no better than predicting no change, and those with a gap of over 6 eV were about 1.2 eV off. The work and the dipole are unchecked. About a fifth of the library was added after this comparison: most of its magnets, ordered alloys and semimetals, every crystal of over 24 atoms, and those with Pr, Nd or a noble gas.", "properties": {"valence offset": {"bar": "missed, with a mean error in a change of 0.92 eV, against a bar of 0.35 and 1.76 for predicting no change", "least_change_taken_as_resolved": "0.95 eV"}, "conduction offset": {"bar": "missed, with a mean error in a change of 0.70 eV, against a bar of 0.35 and 1.42 for predicting no change", "least_change_taken_as_resolved": "0.95 eV"}}}, "known_limit": "Our DFT code often warns that a k-mesh, which is shifted off Γ, lacks the crystal's symmetry. For 107 bulk crystals with that warning, the HSE06 gaps were within 0.1 eV of VASP's. Its effect on the slabs is untested.", "warnings": ["Nothing tests how far the two crystals would react in time, or whether this interface could be grown. Other faces, endings or oxygen contents can give very different values."], "caution": "Some of these results are doubtful; see the notes after them.", "substrate": {"formula": "CaHI", "space_group": "P4/nmm", "lattice_lengths_A": [4.012, 4.012, 8.758], "face": "(001)", "cells_in_the_ending": 1, "outer_planes_before_relaxing": "I, Ca at 1.6 Å, H₂ at 2.8 Å", "on_the_relaxed_bare_face": "each element's outermost atom lies at a depth of 0.0 Å for I, 1.6 Å for Ca and 2.8 Å for H", "hse06_gap_eV": 3.91, "r2scan_rvv10_gap_without_spin_orbit_coupling_eV": 3.6, "spin_orbit_coupling_included": true, "bare_ionisation_energy_eV": 6.61, "bare_electron_affinity_eV": 2.7}, "film": {"formula": "ScAuSn", "space_group": "F-43m", "lattice_lengths_A": [6.45, 6.45, 6.45], "face": "(100)", "cells_in_the_ending": 2, "outer_planes_before_relaxing": "Au, Sc₂Sn₂ at 1.6 Å", "on_the_relaxed_bare_face": "each element's outermost atom lies at a depth of 0.0 Å for Au, 1.1 Å for Sn and 1.3 Å for Sc", "note": "The lattice lengths are the unstrained crystal's, and the bare levels the strained film's.", "hse06_gap_eV": 0.16, "r2scan_rvv10_gap_without_spin_orbit_coupling_eV": 0.22, "spin_orbit_coupling_included": true, "bare_ionisation_energy_eV": 3.91, "bare_electron_affinity_eV": 3.75}, "fit": "4 cells of ScAuSn(100) on 5 of CaHI(001), with [01-1] along [120], in 80.5 Å² and 174 atoms; the film is strained by −1.7% and −1.7% in the plane and +2.0% along its normal", "values": {"valence_offset_eV": 3.3, "conduction_offset_eV": -0.46, "work_of_separation_J_per_m2": 0.31, "shortest_distance_across_A": 3.11, "interface_dipole_eV": 0.59, "alignment": "straddling (type I), with the lower conduction edge in ScAuSn and the higher valence edge in ScAuSn"}, "standard_errors": {}, "definitions": {"valence_offset_eV": "The film's valence edge less the substrate's.", "conduction_offset_eV": "The film's conduction edge less the substrate's.", "work_of_separation_J_per_m2": "The energy to part the interface into two relaxed slabs, with the film still strained.", "shortest_distance_across_A": "The shortest distance between an atom of the substrate and one of the film.", "interface_dipole_eV": "How far joining raises the film's levels against the substrate's, from where a common vacuum level puts them."}, "search": ["the learned potential PET-MAD, with D3's dispersion, relaxed 32 placings, and has a work of separation of 0.36 J/m² for this one", "CaHI ends, before relaxing and in one cell of its face, in I, Ca at 1.6 Å, H₂ at 2.8 Å", "ScAuSn(100) is made neutral by a partly filled outer plane, and ends, before relaxing and in 2 cells of its face, in Au, Sc₂Sn₂ at 1.6 Å"], "other_endings": [], "bonding": "shortest distance across 3.11 Å (Au–I, the film's atom first); contacts within 1.17 times their covalent radii and 0.7 Å of both atoms' shortest: Au–I 1.2 per nm² at 3.11 Å", "structure": {"cell_A": [[4.012, 8.023, 0.0], [-8.023, 4.012, 0.0], [0.0, 0.0, 61.44]], "symbols": "I Ca H H Ca I I Ca H H Ca I I Ca H H Ca I I Ca H H Ca I I Ca H H Ca I I Ca H H Ca I I Ca H H Ca I I Ca H H Ca I I Ca H H Ca I I Ca H H Ca I I Ca H H Ca I I Ca H H Ca I I Ca H H Ca I I Ca H H Ca I I Ca H H Ca I Au Sc Sn Sc Sn Au Au Sc Sn Sc Sn Au Au Sc Sn Sc Sn Au Au Sc Sn Sc Sn Au Au Sc Sn Sc Sn Au Au Sc Sn Sc Sn Au Au Sc Sn Sc Sn Au Au Sc Sn Sc Sn Au Au Sc Sn Sc Sn Au Au Sc Sn Sc Sn Au Au Sc Sn Sc Sn Au Au Sc Sn Sc Sn Au Au Sc Sn Sc Sn Au Au Sc Sn Sc Sn Au", "substrate_atoms": 90, "positions_from_the_learned_potential_A": [[-2.0, 4.01, 6.74], [-4.01, 6.02, 8.34], [-4.01, 4.01, 9.55], [-2.01, 6.02, 9.55], [-2.01, 4.01, 10.76], [-4.01, 6.02, 12.33], [-2.01, 4.01, 15.52], [-4.01, 6.02, 17.09], [-4.01, 4.01, 18.3], [-2.01, 6.02, 18.3], [-2.01, 4.01, 19.52], [-4.01, 6.02, 21.09], [-2.01, 4.01, 24.28], [-4.01, 6.01, 25.8], [-4.01, 4.0, 27.08], [-2.01, 6.01, 27.03], [-2.0, 4.0, 28.24], [-3.96, 6.06, 29.83], [-2.0, 8.02, 6.74], [-4.01, 10.03, 8.34], [-4.01, 8.02, 9.55], [-2.01, 10.03, 9.55], [-2.01, 8.02, 10.76], [-4.01, 10.03, 12.33], [-2.01, 8.02, 15.52], [-4.01, 10.03, 17.09], [-4.01, 8.02, 18.3], [-2.01, 10.03, 18.3], [-2.01, 8.02, 19.52], [-4.01, 10.03, 21.09], [-2.01, 8.02, 24.28], [-4.01, 10.03, 25.81], [-4.01, 8.01, 27.04], [-1.99, 10.04, 27.07], [-1.99, 8.01, 28.19], [-4.03, 10.04, 29.71], [-6.01, 4.01, 6.74], [0.0, 2.0, 8.34], [-8.02, 4.01, 9.55], [-6.02, 6.02, 9.55], [-6.02, 4.01, 10.76], [-0.0, 2.01, 12.33], [-6.02, 4.01, 15.52], [-0.0, 2.01, 17.09], [0.0, 0.0, 18.3], [-6.02, 6.02, 18.3], [-6.02, 4.01, 19.52], [-0.0, 2.01, 21.09], [-6.02, 4.01, 24.28], [-0.01, 2.0, 25.8], [-0.0, 0.01, 27.04], [-6.01, 6.02, 27.04], [-6.01, 4.03, 28.23], [0.02, 1.97, 29.86], [-6.01, 8.02, 6.74], [0.0, 6.02, 8.34], [0.0, 4.01, 9.55], [2.0, 6.02, 9.55], [2.01, 4.01, 10.76], [-0.0, 6.02, 12.33], [2.01, 4.01, 15.52], [-0.0, 6.02, 17.09], [-0.0, 4.01, 18.3], [2.01, 6.02, 18.3], [2.01, 4.01, 19.52], [-0.0, 6.02, 21.09], [2.01, 4.01, 24.28], [-0.0, 6.01, 25.81], [-0.01, 3.99, 27.03], [1.99, 6.02, 27.03], [1.98, 4.0, 28.19], [-0.01, 5.99, 29.78], [2.01, 8.02, 6.74], [0.0, 10.03, 8.34], [0.0, 8.02, 9.55], [-2.01, 2.01, 9.55], [2.01, 8.02, 10.76], [-4.01, 2.01, 12.33], [2.01, 8.02, 15.52], [-4.01, 2.01, 17.09], [-0.0, 8.02, 18.3], [-2.01, 2.01, 18.3], [2.01, 8.02, 19.52], [-4.01, 2.01, 21.09], [2.01, 8.02, 24.28], [-4.01, 2.01, 25.79], [0.0, 8.05, 27.05], [-2.03, 2.01, 27.07], [2.0, 8.03, 28.22], [-0.05, 10.01, 29.98], [-0.36, 5.07, 54.7], [3.56, 8.13, 53.29], [0.72, 7.23, 53.51], [1.74, 4.03, 53.29], [-1.44, 2.92, 53.5], [0.64, 2.07, 51.72], [2.65, 6.08, 51.72], [-1.36, 3.07, 50.1], [1.65, 4.07, 50.08], [0.64, 7.08, 50.1], [-2.37, 6.08, 50.08], [-0.36, 5.08, 48.46], [-4.37, 7.08, 48.46], [3.65, 8.08, 46.82], [0.64, 7.08, 46.82], [1.64, 4.07, 46.82], [-1.36, 3.07, 46.82], [0.64, 2.07, 45.17], [2.65, 6.08, 45.17], [-1.36, 3.07, 43.53], [1.64, 4.07, 43.53], [-5.38, 5.08, 43.53], [3.65, 8.08, 43.53], [-0.36, 5.08, 41.89], [-4.37, 7.08, 41.89], [3.65, 8.08, 40.24], [0.64, 7.08, 40.24], [1.64, 4.07, 40.24], [-3.37, 9.09, 40.24], [0.64, 2.07, 38.6], [2.65, 6.08, 38.6], [-3.37, 9.08, 36.96], [1.64, 4.07, 36.98], [0.65, 7.1, 36.96], [-2.36, 6.08, 36.99], [-0.36, 5.09, 35.34], [-4.36, 7.06, 35.35], [-2.32, 6.15, 33.74], [-5.51, 5.12, 33.61], [1.6, 3.94, 33.78], [-1.24, 3.04, 33.57], [2.66, 6.07, 32.4], [-2.37, 11.09, 54.7], [-2.46, 6.13, 53.29], [-5.3, 5.23, 53.51], [-0.27, 10.05, 53.29], [-3.45, 8.94, 53.5], [-1.36, 8.09, 51.72], [-3.37, 4.08, 51.72], [-3.37, 9.09, 50.1], [-0.36, 10.09, 50.08], [-5.38, 5.08, 50.1], [3.65, 8.09, 50.08], [-2.37, 11.09, 48.46], [1.64, 9.09, 48.46], [-2.37, 6.08, 46.82], [-5.38, 5.08, 46.82], [-0.36, 10.09, 46.82], [-3.37, 9.09, 46.82], [-1.36, 8.08, 45.17], [-3.37, 4.07, 45.17], [-3.37, 9.09, 43.53], [-0.36, 10.09, 43.53], [0.64, 7.08, 43.53], [-2.37, 6.08, 43.53], [-2.37, 11.09, 41.89], [1.64, 9.09, 41.89], [-2.37, 6.08, 40.24], [-5.38, 5.08, 40.24], [-0.36, 10.09, 40.24], [-1.36, 3.07, 40.24], [-1.36, 8.08, 38.6], [-3.37, 4.07, 38.6], [-1.36, 3.08, 36.96], [-0.37, 10.09, 36.98], [-5.38, 5.06, 36.96], [3.65, 8.09, 36.97], [-2.37, 11.08, 35.33], [1.64, 9.11, 35.33], [-0.3, 0.21, 33.75], [0.51, 7.17, 33.59], [-0.4, 10.02, 33.7], [-3.21, 8.99, 33.62], [-3.37, 4.11, 32.25]], "relaxed_positions_A": [[-2.0, 4.01, 6.74], [-4.01, 6.02, 8.34], [-4.01, 4.01, 9.55], [-2.01, 6.02, 9.55], [-2.01, 4.01, 10.76], [-4.01, 6.02, 12.33], [-2.01, 4.01, 15.52], [-4.01, 6.02, 17.09], [-4.01, 4.01, 18.3], [-2.01, 6.02, 18.3], [-2.01, 4.01, 19.52], [-4.01, 6.02, 21.09], [-2.01, 4.01, 24.28], [-4.0, 6.01, 25.83], [-4.0, 4.0, 27.07], [-2.01, 6.0, 27.03], [-2.0, 4.0, 28.28], [-3.97, 6.07, 29.82], [-2.0, 8.02, 6.74], [-4.01, 10.03, 8.34], [-4.01, 8.02, 9.55], [-2.01, 10.03, 9.55], [-2.01, 8.02, 10.76], [-4.01, 10.03, 12.33], [-2.01, 8.02, 15.52], [-4.01, 10.03, 17.09], [-4.01, 8.02, 18.3], [-2.01, 10.03, 18.3], [-2.01, 8.02, 19.52], [-4.01, 10.03, 21.09], [-2.01, 8.02, 24.28], [-4.01, 10.04, 25.85], [-4.01, 8.02, 27.03], [-1.97, 10.04, 27.05], [-1.99, 8.01, 28.21], [-4.02, 10.05, 29.68], [-6.01, 4.01, 6.74], [0.0, 2.0, 8.34], [-8.02, 4.01, 9.55], [-6.02, 6.02, 9.55], [-6.02, 4.01, 10.76], [0.0, 2.01, 12.33], [-6.02, 4.01, 15.52], [0.0, 2.01, 17.09], [0.0, 0.0, 18.3], [-6.02, 6.02, 18.3], [-6.02, 4.01, 19.52], [0.0, 2.01, 21.09], [-6.02, 4.01, 24.28], [-0.01, 2.0, 25.83], [0.0, 0.02, 27.03], [-6.0, 6.01, 27.04], [-6.0, 4.03, 28.24], [0.02, 1.97, 29.82], [-6.01, 8.02, 6.74], [0.0, 6.02, 8.34], [0.0, 4.01, 9.55], [2.0, 6.02, 9.55], [2.01, 4.01, 10.76], [0.0, 6.02, 12.33], [2.01, 4.01, 15.52], [0.0, 6.02, 17.09], [0.0, 4.01, 18.3], [2.01, 6.02, 18.3], [2.01, 4.01, 19.52], [0.0, 6.02, 21.09], [2.01, 4.01, 24.28], [-0.0, 6.01, 25.84], [-0.01, 3.99, 27.03], [1.99, 6.02, 27.02], [1.99, 4.0, 28.2], [-0.0, 5.99, 29.76], [2.01, 8.02, 6.74], [0.0, 10.03, 8.34], [0.0, 8.02, 9.55], [-2.01, 2.01, 9.55], [2.01, 8.02, 10.76], [-4.01, 2.01, 12.33], [2.01, 8.02, 15.52], [-4.01, 2.01, 17.09], [0.0, 8.02, 18.3], [-2.01, 2.01, 18.3], [2.01, 8.02, 19.52], [-4.01, 2.01, 21.09], [2.01, 8.02, 24.28], [-4.01, 2.01, 25.81], [0.0, 8.05, 27.05], [-2.03, 2.01, 27.06], [2.0, 8.03, 28.24], [-0.04, 10.01, 29.96], [-0.37, 5.07, 54.73], [3.55, 8.13, 53.32], [0.71, 7.23, 53.54], [1.73, 4.03, 53.32], [-1.45, 2.92, 53.53], [0.64, 2.07, 51.76], [2.64, 6.08, 51.76], [-1.37, 3.07, 50.14], [1.65, 4.07, 50.11], [0.64, 7.08, 50.14], [-2.37, 6.08, 50.11], [-0.37, 5.08, 48.5], [-4.38, 7.08, 48.5], [3.65, 8.08, 46.85], [0.64, 7.08, 46.85], [1.64, 4.07, 46.85], [-1.37, 3.07, 46.85], [0.64, 2.07, 45.21], [2.64, 6.08, 45.21], [-1.37, 3.07, 43.56], [1.64, 4.07, 43.56], [-5.38, 5.08, 43.56], [3.65, 8.08, 43.56], [-0.37, 5.08, 41.92], [-4.38, 7.08, 41.92], [3.65, 8.08, 40.27], [0.64, 7.08, 40.27], [1.64, 4.07, 40.27], [-3.37, 9.09, 40.27], [0.64, 2.07, 38.63], [2.64, 6.08, 38.63], [-3.38, 9.08, 36.99], [1.64, 4.07, 37.01], [0.65, 7.09, 36.99], [-2.36, 6.08, 37.01], [-0.35, 5.09, 35.39], [-4.37, 7.05, 35.4], [-2.31, 6.17, 33.79], [-5.52, 5.12, 33.64], [1.59, 3.93, 33.82], [-1.22, 3.04, 33.62], [2.64, 6.08, 32.48], [-2.37, 11.09, 54.73], [-2.46, 6.13, 53.32], [-5.31, 5.23, 53.54], [-0.27, 10.05, 53.32], [-3.45, 8.94, 53.53], [-1.37, 8.09, 51.76], [-3.37, 4.08, 51.76], [-3.37, 9.09, 50.14], [-0.36, 10.09, 50.11], [-5.38, 5.08, 50.14], [3.64, 8.09, 50.11], [-2.37, 11.09, 48.5], [1.64, 9.09, 48.5], [-2.37, 6.08, 46.85], [-5.38, 5.08, 46.85], [-0.37, 10.09, 46.85], [-3.37, 9.09, 46.85], [-1.37, 8.08, 45.21], [-3.37, 4.07, 45.21], [-3.37, 9.09, 43.56], [-0.37, 10.09, 43.56], [0.64, 7.08, 43.56], [-2.37, 6.08, 43.56], [-2.37, 11.09, 41.92], [1.64, 9.09, 41.92], [-2.37, 6.08, 40.27], [-5.38, 5.08, 40.27], [-0.37, 10.09, 40.27], [-1.37, 3.07, 40.27], [-1.37, 8.08, 38.63], [-3.37, 4.07, 38.63], [-1.37, 3.08, 36.99], [-0.37, 10.09, 37.0], [-5.38, 5.06, 36.99], [3.64, 8.09, 37.0], [-2.38, 11.08, 35.38], [1.63, 9.12, 35.37], [-0.31, 0.23, 33.79], [0.49, 7.18, 33.63], [-0.44, 9.98, 33.74], [-3.23, 8.97, 33.65], [-3.37, 4.08, 32.35]], "largest_force_eV_per_A": 0.023}, "notes_on_the_results": {"warnings": ["ScAuSn's bare levels, and so the dipole, are those of its partly filled plane, and may be far from a real surface's. So may the line-up, where the crystals hardly bond.", "The joined cell has next to no gap in r²SCAN, so the offsets depend on how the states there are filled."]}, "run_times": ["structure search with the learned potential PET-MAD and D3 (174 atoms): 200 s on 16 vCPUs (AMD EPYC).", "r²SCAN+rVV10 potentials and edges of a bulk crystal in our DFT code, 2 runs (3 to 6 atoms): 4 s each on 16 vCPUs (AMD EPYC).", "HSE06 band edges of a bulk crystal in our DFT code, 2 runs (3 to 6 atoms): 10 s each on 16 vCPUs (AMD EPYC).", "r²SCAN+rVV10 relaxation of a slab in our DFT code, 3 runs (84 to 174 atoms): 76 to 591 s each on 16 vCPUs (Intel Xeon).", "r²SCAN+rVV10 single point of a slab in our DFT code (174 atoms): 281 s on 60 vCPUs (Intel Xeon).", "r²SCAN+rVV10 single point of a slab in our DFT code, 2 runs (84 to 90 atoms): 151 to 218 s each on 16 vCPUs (Intel Xeon)."]}